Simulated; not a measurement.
{"property": "ideal compressive strength", "host": "NbAl3", "host_structure": "D0₂₂", "load": "compression along [1 1 0]", "series": ["Ideal strengths of D0₂₂ NbAl3", "The ideal strength of D0₂₂ crystals in compression along [1 1 0]"], "definition": "The crystal is shortened along [1 1 0], which is z, with its atoms and the other five stresses relaxed. The stress and strain along z count as positive in compression. The x axis is along [0 0 1]. The ideal strength is the first peak of the true stress against the engineering strain, along a path that keeps the cell's periodicity and the symmetry that the load leaves. It is an upper bound for a crystal with no defects, and real ones usually fail far below it.", "method": "r²SCAN, PBEsol and RPBE each relaxed the crystal and followed its own path, in VASP 6.6.1 (a patched build), in a cell of 4 atoms with 3,087 k-points and Methfessel–Paxton smearing of 0.2 eV. All values are from plane waves to 600 eV and the PAW datasets Nb_sv_GW and Al. Stresses were corrected for the basis's Pulay stress. An optimiser of ours relaxed whatever the load's symmetry leaves free, until what was left should change the stress by about 1% or 0.02 GPa, though a point, even the peak, can be some 6% high where the crystal is about to give way. A fall of under 2% or 0.12 GPa isn't counted as a peak. The peak is the highest calculated point, so its strain can be off by half a step, and its stress can be about 2% low. The runs had no spin, and at the highest stress a start from parallel moments found no lower state. r²SCAN's path was tested near its highest stress, and further back if it was unstable there. The test took the phonons by finite displacements (Phonopy), at the 8 wavevectors of a supercell of 32 atoms with 216 k-points, and long waves in every direction from the elastic constants under that stress. It misses instabilities at other wavevectors, and any that has healed by that strain. Wavevectors are in the conventional cell's reciprocal vectors. A long wave's stiffness isn't given where a phonon at Γ is imaginary. There is no spin–orbit coupling, zero-point motion or temperature.", "known_errors": "Values of this sort haven't been checked against measurements. In a sample of cases, a finer k-mesh with less smearing moved most peaks by under 1%, but several metals' by up to 7%. Where a curve pauses, the mesh can also decide whether that pause counts as the first peak, and so change the value severalfold. Single points in a second code, our DFT code, on the same structures gave most peak stresses within 2%, and all over 1 GPa within 6%. A metal's first slope is less certain than its peak. ", "peak_stress_GPa": {"r2SCAN": null, "PBEsol": null, "RPBE": null}, "agreement": "Fewer than two methods gave a value.", "strain_at_the_peak_percent": {"r2SCAN": null, "PBEsol": null, "RPBE": null}, "how_the_path_ends": {"r2SCAN": "The stress hadn't clearly fallen at a strain of 30.0%, where the path was ended. Its highest was 348.1 GPa.", "PBEsol": "The stress hadn't clearly fallen at a strain of 30.0%, where the path was ended. Its highest was 344.7 GPa.", "RPBE": "The stress hadn't clearly fallen at a strain of 30.0%, where the path was ended. Its highest was 317.1 GPa."}, "earlier_instability": "In r²SCAN the path becomes unstable at about 12.3% strain and 67.0 GPa, which is 19% of its highest stress, by a soft phonon at q = (0.5, -0.5, 0). Beyond that the crystal would leave this path. It may fail there, or turn into a less symmetric form that carries more, which wasn't followed.", "unstrained_crystal": {"space_group": "I4/mmm (139)", "conventional_cell_to_which_the_indices_refer": {"r2SCAN": {"a_ang": 3.832, "c_ang": 8.572}, "PBEsol": {"a_ang": 3.825, "c_ang": 8.571}, "RPBE": {"a_ang": 3.874, "c_ang": 8.68}}, "modulus_under_this_load_from_the_elastic_constants_r2SCAN_GPa": 322, "the_same_from_a_parabola_through_the_path's_first_three_points_r2SCAN_GPa": 321, "structure_r2SCAN": {"cell_ang": [[4.286, -2.71, 0.0], [4.286, 2.71, 0.0], [-4.286, 0.0, 2.71]], "atoms_ang": ["Nb 0.000 0.000 0.000", "Al 4.286 0.000 0.000", "Al 2.143 -1.355 1.355", "Al 2.143 1.355 1.355"]}}, "path_r2SCAN": {"columns": ["strain_percent", "stress_GPa", "energy_meV_per_atom", "volume_change_percent", "strain_along_x_percent", "strain_along_y_percent", "the_Al–Al_bond_that_stretches_most_ang"], "rows": ["0.0 | -0.01 | 0.0 | 0.0 | 0.0 | 0.0 | 2.71", "0.8 | 2.65 | 1.0 | -0.6 | 0.1 | 0.1 | 2.712", "2.0 | 6.99 | 6.7 | -1.5 | 0.3 | 0.1 | 2.714", "4.0 | 15.2 | 28.5 | -3.0 | 0.7 | 0.3 | 2.719", "6.0 | 24.9 | 68.1 | -4.7 | 0.9 | 0.4 | 2.722", "8.0 | 36.0 | 128.8 | -6.1 | 1.3 | 0.7 | 2.729", "10.0 | 49.3 | 214.1 | -7.9 | 1.6 | 0.8 | 2.731", "12.0 | 64.1 | 328.3 | -9.2 | 2.0 | 1.2 | 2.741", "14.0 | 82.0 | 476.0 | -11.2 | 2.2 | 1.1 | 2.739", "16.0 | 101.5 | 662.8 | -12.3 | 2.7 | 1.6 | 2.754", "18.0 | 125.8 | 895.1 | -14.5 | 2.8 | 1.4 | 2.748", "20.0 | 151.2 | 1180.0 | -15.5 | 3.4 | 2.1 | 2.767", "22.0 | 182.7 | 1525.4 | -17.7 | 3.5 | 2.0 | 2.763", "24.0 | 215.3 | 1939.9 | -18.7 | 4.2 | 2.7 | 2.782", "26.0 | 256.0 | 2434.4 | -20.8 | 4.4 | 2.6 | 2.78", "28.0 | 297.4 | 3019.6 | -21.7 | 5.2 | 3.4 | 2.802", "30.0 | 348.1 | 3712.8 | -22.8 | 5.9 | 4.1 | 2.82"]}, "tests_of_stability_r2SCAN": {"columns": ["strain_percent", "lowest_phonon", "stiffness_of_the_softest_long_wave_GPa"], "rows": ["12.0 | 1.17 THz at q = (0.5, -0.5, 0) | 37.5", "14.0 | 2.65i THz at q = (0.5, -0.5, 0) | 23.7", "16.0 | 4.31i THz at q = (0.5, -0.5, 0) | 5.4", "18.0 | 5.56i THz at q = (0.5, -0.5, 0) | -13.5", "20.0 | 6.93i THz at q = (0.5, -0.5, 0) | –", "30.0 | 14.03i THz at q = (0.5, 0.5, 0) | –"]}, "path_PBEsol_strain_percent_and_stress_GPa": "0.0 0.0; 0.8 2.58; 2.0 6.8; 4.0 14.8; 6.0 24.3; 8.0 35.2; 10.0 48.1; 12.0 62.8; 14.0 80.2; 16.0 99.9; 18.0 123.3; 20.0 149.3; 22.0 179.4; 24.0 212.7; 26.0 251.9; 28.0 293.7; 30.0 344.7", "path_RPBE_strain_percent_and_stress_GPa": "0.0 0.0; 0.8 2.36; 2.0 6.22; 4.0 13.6; 6.0 22.2; 8.0 32.4; 10.0 44.2; 12.0 57.9; 14.0 73.8; 16.0 92.3; 18.0 113.6; 20.0 138.2; 22.0 165.9; 24.0 197.0; 26.0 232.4; 28.0 271.4; 30.0 317.1", "at_the_highest_stress_r2SCAN": {"space_group": "Fmmm (69)", "stresses_xx_yy_zz_yz_xz_xy_GPa_tension_positive": [0.74, 0.78, -348.1, 0.0, 0.0, 0.0], "bonds_in_the_cell_with_their_lengths_unstrained_and_here_ang": ["2 Nb–Al: 2.71 to 2.82", "2 Al–Al: 2.71 to 2.82", "8 Nb–Al: 2.87 to 2.84", "8 Al–Al: 2.87 to 2.84", "2 Nb–Al: 2.71 to 1.90", "2 Al–Al: 2.71 to 1.90"], "structure": {"cell_ang": [[4.54, -2.82, 0.0], [4.54, 2.82, 0.0], [-4.54, 0.0, 1.897]], "atoms_ang": ["Nb 0.000 0.000 0.000", "Al 4.540 0.000 0.000", "Al 2.270 -1.410 0.948", "Al 2.270 1.410 0.948"]}}, "run_times": ["r²SCAN relaxation of the crystal, in VASP (4 atoms): 722 s on 16 vCPUs (Intel Xeon).", "r²SCAN relaxations along the path, in VASP, 2 runs (4 atoms): 654 to 1,218 s each on 16 vCPUs (AMD EPYC, Intel Xeon).", "r²SCAN single point at the peak, and a trial of moments, in VASP (4 atoms): 410 s on 16 vCPUs (Intel Xeon).", "r²SCAN phonons and stiffness of the unstrained crystal, in VASP (32 atoms): 5,126 s on 32 vCPUs (AMD EPYC).", "r²SCAN phonons and stiffness of the strained crystal, in VASP, 6 runs (32 atoms): 4,593 to 6,098 s each on 32 vCPUs (AMD EPYC, Intel Xeon).", "PBEsol relaxation of the crystal, in VASP (4 atoms): 96 s on 16 vCPUs (AMD EPYC).", "PBEsol relaxations along the path, in VASP (4 atoms): 692 s on 16 vCPUs (Intel Xeon).", "RPBE relaxation of the crystal, in VASP (4 atoms): 73 s on 16 vCPUs (AMD EPYC).", "RPBE relaxations along the path, in VASP (4 atoms): 667 s on 16 vCPUs (AMD EPYC)."]}